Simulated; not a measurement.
{"property": "segregation of a dopant, solute or vacancy to a planar fault", "host": "ZnO", "host_structure": "wurtzite", "fault": "I1 stacking fault on (0 0 0 1)", "guest": "Ga on a site of Zn, at a charge of +1", "series": ["Guests on sites of Zn at the I1 stacking fault on (0 0 0 1) in wurtzite ZnO"], "definition": "A segregation energy is that of the cell with the guest at a site, less that with it at the reference, 11.4 Å from the fault's middle. A negative one means that the fault binds the guest. The cell has a uniform background of opposite charge, and no free carriers. The record is for this charge alone, which needn't be the stable one. The fault is polar: in r²SCAN an electron's potential energy steps by −0.082 eV across it, as the height rises towards the cation face. So a positive guest lies 0.082 eV higher anywhere above the fault, until free carriers screen the step. Its energies are shifted to count from the crystal on the other side, with the repeated cell's own field taken out. Every method takes r²SCAN's step, so they agree more than they otherwise would.", "method": "r²SCAN, with plane waves and PAW, in a fixed periodic cell of 216 sites, in which the faults lie 23 Å apart and the guest 11.2 Å from its images. The learned potential PET-MAD, which knows no charge, relaxed 24 starts, with the guest or its neighbours pushed off each site. r²SCAN relaxed every atom, from each ideal site, shaken and without symmetry. The plane waves faded out smoothly about a cutoff of 540 eV, with Gaussian smearing of 0.01 eV, and energies are taken to zero width. The k-mesh was 2×2×1, shifted off Γ. The DFT code's search for lower electronic states ran on each final structure, and included magnetic ones. HSE06 and PBEsol repeated the main sites as single points on r²SCAN's structures, at 510 and 510 eV. The structures were scaled by 0.999 for PBEsol, which brings the pure host to that functional's own volume. There is no spin–orbit coupling, and no vibration or temperature. Neighbours are listed out to 2.40 Å, or to 1.22 times the nearest one's distance if that is more.", "known_errors": "No segregation energy has been checked against a measurement. Wider or longer cells moved ten guests' energies by 0.003 eV (3%) on average, and at most by 0.019. A search with about three times the starts, and harder shakes, changed one of 32 cases drawn at random by over 0.01 eV: an interstitial H, by 0.08. None of those guests had a lone pair.", "segregation_energy_on_the_site_nearest_the_fault's_middle_eV": {"r2SCAN": 0.027, "HSE06": 0.025, "PBEsol": 0.027}, "agreement": "The methods agree on the sign. They span 0.002, or 8% of their mean size.", "lowest_site_near_the_fault": {"height_ang": -3.6, "segregation_energy_eV": {"r2SCAN": 0.0, "HSE06": -0.005, "PBEsol": 0.004}}, "sites": [{"height_ang": -0.99, "segregation_energy_eV": {"r2SCAN": 0.027, "HSE06": 0.025, "PBEsol": 0.027}, "r2SCAN": {"without_the_guest": {"stacking": "cubic", "neighbours_ang": "3 O at 1.971, 1 O at 1.983", "bader_charge_e": 1.29}, "neighbours_ang": "3 O at 1.867, 1 O at 1.874", "move_off_the_site_ang": 0.01, "bader_charge_e": 1.9, "gap_on_a_mesh_that_misses_the_band_edges_eV": 1.7}}, {"height_ang": 1.62, "segregation_energy_eV": {"r2SCAN": 0.092, "HSE06": 0.094, "PBEsol": 0.09}, "r2SCAN": {"without_the_guest": {"stacking": "hexagonal", "neighbours_ang": "3 O at 1.971, 1 O at 1.978", "bader_charge_e": 1.28}, "neighbours_ang": "4 O at 1.868", "move_off_the_site_ang": 0.0, "bader_charge_e": 1.9, "gap_on_a_mesh_that_misses_the_band_edges_eV": 1.68}}, {"height_ang": -3.6, "segregation_energy_eV": {"r2SCAN": 0.0, "HSE06": -0.005, "PBEsol": 0.004}, "r2SCAN": {"without_the_guest": {"stacking": "hexagonal", "neighbours_ang": "3 O at 1.971, 1 O at 1.978", "bader_charge_e": 1.29}, "neighbours_ang": "4 O at 1.868", "move_off_the_site_ang": 0.01, "bader_charge_e": 1.91, "gap_on_a_mesh_that_misses_the_band_edges_eV": 1.73}}, {"height_ang": 4.23, "segregation_energy_eV": {"r2SCAN": 0.085}, "r2SCAN": {"without_the_guest": {"stacking": "hexagonal", "neighbours_ang": "3 O at 1.971, 1 O at 1.978", "bader_charge_e": 1.29}, "neighbours_ang": "4 O at 1.868", "move_off_the_site_ang": 0.01, "bader_charge_e": 1.91, "gap_on_a_mesh_that_misses_the_band_edges_eV": 1.68}}, {"height_ang": 9.44, "segregation_energy_eV": {"r2SCAN": 0.083}, "r2SCAN": {"without_the_guest": {"stacking": "hexagonal", "neighbours_ang": "3 O at 1.971, 1 O at 1.978", "bader_charge_e": 1.29}, "neighbours_ang": "4 O at 1.868", "move_off_the_site_ang": 0.01, "bader_charge_e": 1.91, "gap_on_a_mesh_that_misses_the_band_edges_eV": 1.71}}, {"height_ang": -11.42, "role": "the reference", "stands_at_eV": 0.0, "r2SCAN": {"without_the_guest": {"stacking": "hexagonal", "neighbours_ang": "3 O at 1.971, 1 O at 1.978", "bader_charge_e": 1.29}, "neighbours_ang": "4 O at 1.868", "move_off_the_site_ang": 0.01, "bader_charge_e": 1.91, "gap_on_a_mesh_that_misses_the_band_edges_eV": 1.74}}], "clean_fault_r2SCAN": {"energy_mJ_per_m2": 34.0, "expansion_along_the_normal_ang": 0.012, "volume_for_each_site_ang3": 11.82}, "perfect_crystal_r2SCAN": {"space_group": "P6_3mc (186)", "unstrained_cell_to_which_the_indices_refer": {"a_ang": 3.236, "b_ang": 3.236, "c_ang": 5.212, "alpha": 90.0, "beta": 90.0, "gamma": 120.0}, "bulk_modulus_at_fixed_shape_and_sites_GPa": 150, "unstrained_gap_eV": 1.26}, "structures_r2SCAN": {"about": "The atoms are those nearest the guest, in Å from it, with z along the fault's normal.", "cell_ang": [[9.707, -5.604, 0.0], [0.0, 11.208, 0.0], [-1.618, 0.934, 23.465]], "at_a_height_of_-0.99_ang": ["Ga 0.000 0.000 0.000", "O 1.532 -0.885 -0.595", "O -1.533 -0.885 -0.595", "O 0.000 1.770 -0.595", "O 0.000 0.000 1.874", "O -0.001 0.000 -3.214", "Zn 1.621 -0.936 -2.637", "Zn -1.622 -0.936 -2.637", "Zn -0.001 1.872 -2.637", "Zn 0.000 -1.891 2.629", "Zn -1.637 0.945 2.629", "Zn 1.638 0.945 2.629", "Zn 1.636 2.815 0.010", "Zn 3.256 0.010 0.010", "Zn -1.620 -2.824 0.010", "Zn 1.619 -2.824 0.010", "Zn -3.256 0.009 0.010", "Zn -1.636 2.815 0.010"], "at_the_reference": ["Ga 0.000 0.000 0.000", "O -1.533 -0.885 -0.596", "O 1.532 -0.885 -0.596", "O 0.000 1.770 -0.595", "O 0.000 0.000 1.870", "O 0.000 0.000 -3.215", "Zn -1.638 -0.945 2.624", "Zn 1.637 -0.945 2.624", "Zn 0.000 1.891 2.623", "Zn -1.622 -0.936 -2.638", "Zn 1.621 -0.937 -2.638", "Zn 0.000 1.872 -2.638", "Zn 1.638 2.814 0.006", "Zn 3.256 0.012 0.006", "Zn -1.617 -2.826 0.006", "Zn 1.617 -2.826 0.006", "Zn -3.256 0.012 0.006", "Zn -1.638 2.814 0.006"]}, "run_times": ["r²SCAN relaxation of the perfect crystal, in the DFT code (4 atoms): 13 s on 8 vCPUs (AMD EPYC).", "r²SCAN relaxation of a fault, with single points of it and of the perfect crystal, in the DFT code, 2 runs (18 to 38 atoms): 54 to 110 s each on 16 vCPUs (AMD EPYC).", "a search of a guest's sites and forms on the learned potential PET-MAD (216 atoms): 86 s on 16 vCPUs (Intel Xeon).", "r²SCAN runs of the wide cell without a guest, in the DFT code, 2 runs (216 atoms): 37 to 176 s each on 16 vCPUs (AMD EPYC, Intel Xeon).", "r²SCAN relaxation and single point of a guest at one site, in the DFT code, 6 runs (216 atoms): 343 to 673 s each on 16 vCPUs (AMD EPYC, Intel Xeon).", "HSE06 single points on r²SCAN's structures, in the DFT code (216 atoms): 94 s on one H100.", "PBEsol search for the perfect crystal's volume, in the DFT code (4 atoms): 4 s on 8 vCPUs (AMD EPYC).", "PBEsol single points on r²SCAN's structures, in the DFT code, 4 runs (216 atoms): 167 to 391 s each on 16 vCPUs (AMD EPYC, AMD EPYC 9755, Intel Xeon 6975P-C)."]}